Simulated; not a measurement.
{"material": "P-3m1 Li₂CeP₂(10-11) on Pnma Sb₂Se₃(100)", "family": "junctions of semiconductors and insulators", "design": {"substrate": "Sb2Se3", "film": "Li2CeP2", "fit": 1}, "method": "One abrupt interface between two stoichiometric slabs in vacuum, at 0 K, with the film strained to the substrate. Indices are on the axes of each space group's standard setting. Each crystal was relaxed beforehand in r²SCAN+rVV10 in VASP. The learned potential PET-MAD ranked its faces and endings, and with D3 chose the arrangement, and but for magnetic metals and some other magnets set the film's thinning and inner displacements and each slab's far face, which DFT holds as they are. r²SCAN+rVV10 in our DFT code (PAW, 480 eV, dipole correction) relaxed up to 6 Å on each side of the interface, and the same atoms of each slab alone, for up to three pairs of endings. The values are those of the pair with the highest work of separation less the cost of its two cuts, which is the potential's less what the bare slabs gain in DFT. Band edges are those of the unstrained bulk crystals in HSE06, plus any spin–orbit shift from r²SCAN in VASP, lined up by the atoms' potentials in each slab's middle, and followed to the interface along any field there.", "check_against_measurements": {"summary": "The valence offsets were compared with published measurements on 103 pairs, whatever face was measured, and the conduction offsets on 40, many of them derived from measured gaps. They were 0.91 and 0.93 eV off (root mean square). Half of the valence offsets were within 0.38 eV, but 19 missed by over 1 eV, and the worst by 3.9 eV. Sorted afterwards, those with a face that is said to be made neutral by a partly filled plane, or with a warning of a field, did no better than predicting no change, and those with a gap of over 6 eV were about 1.2 eV off. The work and the dipole are unchecked. About a fifth of the library was added after this comparison: most of its magnets, ordered alloys and semimetals, every crystal of over 24 atoms, and those with Pr, Nd or a noble gas.", "properties": {"valence offset": {"bar": "missed, with a mean error in a change of 0.92 eV, against a bar of 0.35 and 1.76 for predicting no change", "least_change_taken_as_resolved": "0.95 eV"}, "conduction offset": {"bar": "missed, with a mean error in a change of 0.70 eV, against a bar of 0.35 and 1.42 for predicting no change", "least_change_taken_as_resolved": "0.95 eV"}}}, "warnings": ["Nothing tests how far the two crystals would react in time, or whether this interface could be grown. Other faces, endings or oxygen contents can give very different values."], "caution": "Some of these results are doubtful; see the notes after them.", "substrate": {"formula": "Sb2Se3", "space_group": "Pnma", "lattice_lengths_A": [11.993, 3.991, 11.636], "face": "(100)", "cells_in_the_ending": 1, "outer_planes_before_relaxing": "Se, SbSe at 0.9 Å, SbSe at 2.0 Å, SbSe at 3.0 Å", "on_the_relaxed_bare_face": "each element's outermost atom lies at a depth of 0.0 Å for Se and 0.9 Å for Sb", "hse06_gap_eV": 1.34, "r2scan_rvv10_gap_without_spin_orbit_coupling_eV": 1.12, "spin_orbit_coupling_included": true, "bare_ionisation_energy_eV": 5.47, "bare_electron_affinity_eV": 4.13}, "film": {"formula": "Li2CeP2", "space_group": "P-3m1", "lattice_lengths_A": [4.139, 4.139, 6.629], "face": "(10-11)", "cells_in_the_ending": 1, "outer_planes_before_relaxing": "Li, P at 0.6 Å, Ce at 0.9 Å, P at 1.2 Å", "on_the_relaxed_bare_face": "each element's outermost atom lies at a depth of 0.0 Å for Li, 0.5 Å for P and 0.9 Å for Ce", "note": "The lattice lengths are the unstrained crystal's, and the bare levels the strained film's.", "hse06_gap_eV": 1.44, "r2scan_rvv10_gap_without_spin_orbit_coupling_eV": 0.93, "spin_orbit_coupling_included": true, "bare_ionisation_energy_eV": 4.56, "bare_electron_affinity_eV": 3.12}, "fit": "3 cells of Li₂CeP₂(10-11) on 2 of Sb₂Se₃(100), with [2-1-1-3] along [010], in 92.9 Å² and 185 atoms; the film is strained by +3.3% and −3.9% in the plane and +0.2% along its normal", "values": {"valence_offset_eV": -0.06, "conduction_offset_eV": 0.03, "work_of_separation_J_per_m2": 0.45, "shortest_distance_across_A": 2.26, "interface_dipole_eV": -0.98, "alignment": "between types I and II, as the two conduction edges are nearly level"}, "standard_errors": {}, "definitions": {"valence_offset_eV": "The film's valence edge less the substrate's.", "conduction_offset_eV": "The film's conduction edge less the substrate's.", "work_of_separation_J_per_m2": "The energy to part the interface into two relaxed slabs, with the film still strained.", "shortest_distance_across_A": "The shortest distance between an atom of the substrate and one of the film.", "interface_dipole_eV": "How far joining raises the film's levels against the substrate's, from where a common vacuum level puts them."}, "search": ["the learned potential PET-MAD, with D3's dispersion, relaxed 32 placings, and has a work of separation of 0.53 J/m² for this one", "Sb₂Se₃ ends, before relaxing and in one cell of its face, in Se, SbSe at 0.9 Å, SbSe at 2.0 Å, SbSe at 3.0 Å", "Li₂CeP₂ ends, before relaxing and in one cell of its face, in Li, P at 0.6 Å, Ce at 0.9 Å, P at 1.2 Å"], "other_endings": [], "bonding": "shortest distance across 2.26 Å (P–Se, the film's atom first); contacts within 1.17 times their covalent radii and 0.7 Å of both atoms' shortest: P–Se 1.1 per nm² at 2.26 Å, Li–Se 2.2 per nm² at 2.50–2.80 Å, P–Sb 1.1 per nm² at 2.70 Å, Li–Sb 1.1 per nm² at 2.91 Å, Ce–Se 2.2 per nm² at 3.05–3.27 Å, Ce–Sb 1.1 per nm² at 3.39 Å", "structure": {"cell_A": [[-7.983, 0.0, 0.0], [-3.991, -11.636, 0.0], [0.0, 0.0, 60.48]], "symbols": "Se Sb Se Se Sb Sb Se Se Sb Se Se Sb Se Se Sb Sb Se Se Sb Se Se Sb Se Se Sb Sb Se Se Sb Se Se Sb Se Se Sb Sb Se Se Sb Se Se Sb Se Se Sb Sb Se Se Sb Se Se Sb Se Se Sb Sb Se Se Sb Se Se Sb Se Se Sb Sb Se Se Sb Se Se Sb Se Se Sb Sb Se Se Sb Se Li P Ce P Li Li P Ce P Li Li P Ce P Li Li P Ce P Li Li P Ce P Li Li P Ce P Li Li P Ce P Li Li P Ce P Li Li P Ce P Li Li P Ce P Li Li P Ce P Li Li P Ce P Li Li P Ce P Li Li P Ce P Li Li P Ce P Li Li P Ce P Li Li P Ce P Li Li P Ce P Li Li P Ce P Li Li P Ce P Li Li P Ce P Li", "substrate_atoms": 80, "positions_from_the_learned_potential_A": [[-6.99, -9.42, 7.76], [-5.0, -11.11, 8.63], [-5.0, -6.36, 8.58], [-6.99, -1.55, 9.76], [-6.99, -7.59, 9.82], [-4.99, -3.76, 10.74], [-4.99, -10.14, 11.01], [-6.99, -5.22, 11.84], [-6.99, -0.42, 12.08], [-4.99, -2.25, 12.91], [-6.99, -8.07, 13.86], [-4.99, -6.26, 14.64], [-4.99, -11.0, 14.85], [-6.99, -4.33, 15.74], [-6.99, -9.64, 16.02], [-4.99, -2.0, 16.74], [-4.99, -7.3, 17.02], [-6.99, -0.63, 17.91], [-6.99, -5.38, 18.13], [-4.99, -3.57, 18.91], [-6.99, -9.39, 19.86], [-4.99, -11.2, 20.64], [-4.99, -6.45, 20.85], [-6.99, -1.49, 21.74], [-6.99, -7.81, 22.02], [-4.99, -3.82, 22.74], [-4.99, -10.15, 23.02], [-6.99, -5.18, 23.91], [-6.99, -0.44, 24.12], [-4.99, -2.25, 24.9], [-6.58, -7.91, 25.88], [-4.36, -5.84, 26.65], [-4.6, -10.88, 26.85], [-6.64, -4.26, 27.96], [-6.69, -9.48, 27.93], [-4.52, -1.91, 28.61], [-4.62, -7.21, 29.17], [-6.49, -0.5, 29.96], [-6.31, -5.26, 30.37], [-4.59, -3.35, 30.88], [-10.98, -9.42, 7.76], [-8.99, -11.11, 8.63], [-8.99, -6.36, 8.58], [-2.99, -1.55, 9.76], [-3.0, -7.59, 9.82], [-8.99, -3.76, 10.74], [-8.98, -10.14, 11.01], [-3.0, -5.22, 11.84], [-3.0, -0.42, 12.08], [-1.0, -2.25, 12.91], [-2.99, -8.07, 13.86], [-8.98, -6.26, 14.64], [-8.98, -11.0, 14.85], [-2.99, -4.33, 15.74], [-10.98, -9.64, 16.02], [-1.0, -2.0, 16.74], [-8.98, -7.3, 17.02], [-2.99, -0.63, 17.91], [-2.99, -5.38, 18.13], [-8.98, -3.57, 18.91], [-10.98, -9.39, 19.86], [-8.98, -11.2, 20.64], [-8.98, -6.45, 20.85], [-2.99, -1.49, 21.74], [-2.99, -7.81, 22.02], [-8.98, -3.82, 22.74], [-8.98, -10.15, 23.02], [-2.99, -5.18, 23.91], [-2.99, -0.44, 24.12], [-1.0, -2.25, 24.9], [-10.62, -7.87, 25.93], [-8.45, -6.07, 26.73], [-8.68, -10.84, 26.85], [-2.56, -4.23, 27.69], [-10.54, -9.38, 28.06], [-0.56, -1.39, 28.52], [-8.57, -7.34, 29.17], [-2.62, -0.44, 29.86], [-2.59, -5.81, 30.22], [-8.59, -3.46, 30.94], [-8.4, -1.66, 52.72], [-2.46, -3.23, 52.24], [-3.56, -0.76, 51.86], [-6.08, -2.14, 51.62], [-8.18, -3.7, 51.01], [-2.68, -3.16, 49.69], [-3.4, -0.84, 49.08], [-5.93, -2.21, 48.78], [-8.44, -3.59, 48.46], [-1.17, -1.25, 47.87], [-3.68, -0.74, 46.55], [-5.72, -2.31, 45.95], [-8.25, -3.7, 45.63], [-1.45, -1.2, 45.31], [-3.5, -2.75, 44.71], [-6.0, -2.24, 43.39], [-8.04, -3.81, 42.79], [-1.25, -1.32, 42.47], [-3.77, -2.7, 42.14], [-4.49, -0.38, 41.55], [-8.32, -3.75, 40.23], [-1.05, -1.43, 39.63], [-3.57, -2.82, 39.31], [-4.76, -0.32, 38.98], [-6.81, -1.88, 38.39], [-1.32, -1.31, 37.1], [-3.34, -2.9, 36.45], [-4.58, -0.39, 36.17], [-7.05, -1.78, 35.81], [-9.02, -3.34, 35.45], [-3.76, -2.65, 34.01], [-4.4, -0.42, 33.35], [-6.82, -1.82, 32.91], [-1.48, -3.17, 33.02], [-2.11, -0.87, 32.28], [-9.73, -5.54, 52.72], [-3.79, -7.11, 52.24], [-4.89, -4.64, 51.86], [-7.41, -6.02, 51.62], [-9.51, -7.58, 51.01], [-4.01, -7.04, 49.69], [-4.73, -4.72, 49.08], [-7.26, -6.09, 48.78], [-9.77, -7.46, 48.46], [-2.5, -5.13, 47.87], [-5.01, -4.62, 46.55], [-7.05, -6.19, 45.95], [-9.58, -7.57, 45.63], [-2.78, -5.08, 45.31], [-4.83, -6.63, 44.71], [-7.33, -6.12, 43.39], [-9.37, -7.69, 42.79], [-2.58, -5.2, 42.47], [-5.1, -6.58, 42.14], [-5.82, -4.26, 41.55], [-9.65, -7.62, 40.23], [-2.38, -5.31, 39.63], [-4.9, -6.7, 39.31], [-6.09, -4.2, 38.98], [-8.14, -5.76, 38.39], [-2.68, -5.23, 37.09], [-4.7, -6.8, 36.46], [-5.88, -4.28, 36.2], [-8.43, -5.67, 35.84], [-2.48, -7.19, 35.24], [-5.04, -6.81, 33.94], [-5.77, -4.45, 33.47], [-8.16, -5.76, 33.09], [-2.79, -7.09, 32.56], [-3.43, -4.8, 32.89], [-11.06, -9.42, 52.72], [-5.12, -10.99, 52.24], [-6.22, -8.52, 51.86], [-8.74, -9.9, 51.62], [-10.84, -11.46, 51.01], [-5.34, -10.92, 49.69], [-6.06, -8.6, 49.08], [-8.59, -9.97, 48.78], [-11.1, -11.34, 48.46], [-3.84, -9.01, 47.87], [-6.34, -8.5, 46.55], [-8.38, -10.06, 45.95], [-10.91, -11.45, 45.63], [-4.11, -8.96, 45.31], [-6.16, -10.51, 44.71], [-8.66, -10.0, 43.39], [-10.7, -11.56, 42.79], [-3.91, -9.08, 42.47], [-6.43, -10.46, 42.14], [-7.15, -8.13, 41.55], [-10.98, -11.5, 40.23], [-3.71, -9.19, 39.63], [-6.23, -10.58, 39.31], [-7.42, -8.08, 38.98], [-9.47, -9.63, 38.39], [-4.0, -9.11, 37.08], [-6.04, -10.66, 36.48], [-7.22, -8.18, 36.16], [-9.76, -9.51, 35.79], [-11.78, -11.11, 35.25], [-6.31, -10.52, 33.95], [-7.07, -8.26, 33.27], [-9.6, -9.64, 33.01], [-4.06, -10.98, 32.78], [-4.84, -8.76, 31.98]], "relaxed_positions_A": [[-6.99, -9.42, 7.76], [-5.0, -11.11, 8.63], [-5.0, -6.36, 8.58], [-6.99, -1.55, 9.76], [-6.99, -7.59, 9.82], [-4.99, -3.76, 10.74], [-4.99, -10.14, 11.01], [-6.99, -5.22, 11.84], [-6.99, -0.42, 12.08], [-4.99, -2.25, 12.91], [-6.99, -8.07, 13.86], [-4.99, -6.26, 14.64], [-4.99, -11.0, 14.85], [-6.99, -4.33, 15.74], [-6.99, -9.64, 16.02], [-4.99, -2.0, 16.74], [-4.99, -7.3, 17.02], [-6.99, -0.63, 17.91], [-6.99, -5.38, 18.13], [-4.99, -3.57, 18.91], [-6.99, -9.39, 19.86], [-4.99, -11.2, 20.64], [-4.99, -6.45, 20.85], [-6.99, -1.49, 21.74], [-6.99, -7.81, 22.02], [-4.99, -3.82, 22.74], [-4.99, -10.15, 23.02], [-6.99, -5.18, 23.91], [-6.99, -0.44, 24.12], [-4.99, -2.25, 24.9], [-6.63, -7.93, 25.75], [-4.43, -5.88, 26.75], [-4.57, -10.92, 26.73], [-6.45, -4.39, 28.19], [-6.74, -9.49, 27.8], [-4.66, -1.78, 28.71], [-4.56, -7.66, 28.96], [-6.64, -0.36, 30.01], [-5.78, -5.18, 30.71], [-4.65, -2.86, 31.16], [-10.98, -9.42, 7.76], [-8.99, -11.11, 8.63], [-8.99, -6.36, 8.58], [-2.99, -1.55, 9.76], [-3.0, -7.59, 9.82], [-8.99, -3.76, 10.74], [-8.98, -10.14, 11.01], [-3.0, -5.22, 11.84], [-3.0, -0.42, 12.08], [-1.0, -2.25, 12.91], [-2.99, -8.07, 13.86], [-8.98, -6.26, 14.64], [-8.98, -11.0, 14.85], [-2.99, -4.33, 15.74], [-10.98, -9.64, 16.02], [-1.0, -2.0, 16.74], [-8.98, -7.3, 17.02], [-2.99, -0.63, 17.91], [-2.99, -5.38, 18.13], [-8.98, -3.57, 18.91], [-10.98, -9.39, 19.86], [-8.98, -11.2, 20.64], [-8.98, -6.45, 20.85], [-2.99, -1.49, 21.74], [-2.99, -7.81, 22.02], [-8.98, -3.82, 22.74], [-8.98, -10.15, 23.02], [-2.99, -5.18, 23.91], [-2.99, -0.44, 24.12], [-1.0, -2.25, 24.9], [-10.5, -7.84, 25.83], [-8.44, -6.16, 26.86], [-8.6, -11.03, 26.73], [-2.64, -4.34, 27.9], [-10.5, -9.4, 27.93], [-0.62, -1.28, 28.49], [-8.52, -7.57, 29.11], [-2.64, -0.3, 29.86], [-2.94, -5.99, 30.26], [-8.65, -3.51, 31.08], [-8.45, -1.62, 52.83], [-2.52, -3.19, 52.35], [-3.61, -0.72, 51.97], [-6.14, -2.1, 51.74], [-8.23, -3.66, 51.12], [-2.74, -3.12, 49.8], [-3.46, -0.8, 49.19], [-5.99, -2.17, 48.89], [-8.5, -3.54, 48.57], [-1.23, -1.21, 47.98], [-3.73, -0.7, 46.66], [-5.78, -2.26, 46.06], [-8.3, -3.65, 45.74], [-1.5, -1.16, 45.42], [-3.55, -2.71, 44.82], [-6.05, -2.2, 43.5], [-8.1, -3.77, 42.9], [-1.31, -1.28, 42.58], [-3.83, -2.66, 42.25], [-4.54, -0.33, 41.66], [-8.37, -3.7, 40.34], [-1.11, -1.39, 39.74], [-3.63, -2.78, 39.42], [-4.82, -0.28, 39.09], [-6.86, -1.83, 38.5], [-1.35, -1.28, 37.19], [-3.39, -2.87, 36.59], [-4.62, -0.36, 36.27], [-7.08, -1.75, 35.9], [-9.06, -3.33, 35.56], [-3.78, -2.63, 34.11], [-4.42, -0.37, 33.48], [-6.89, -1.8, 32.94], [-1.49, -3.14, 33.16], [-2.18, -0.88, 32.25], [-9.78, -5.49, 52.83], [-3.85, -7.07, 52.35], [-4.94, -4.6, 51.97], [-7.47, -5.98, 51.74], [-9.56, -7.54, 51.12], [-4.07, -7.0, 49.8], [-4.79, -4.68, 49.19], [-7.32, -6.05, 48.89], [-9.83, -7.42, 48.57], [-2.56, -5.09, 47.98], [-5.06, -4.58, 46.66], [-7.11, -6.14, 46.06], [-9.63, -7.53, 45.74], [-2.84, -5.03, 45.42], [-4.88, -6.59, 44.82], [-7.38, -6.08, 43.5], [-9.43, -7.64, 42.9], [-2.64, -5.15, 42.58], [-5.16, -6.53, 42.25], [-5.87, -4.21, 41.66], [-9.7, -7.58, 40.34], [-2.44, -5.27, 39.74], [-4.96, -6.65, 39.42], [-6.15, -4.16, 39.09], [-8.19, -5.71, 38.5], [-2.7, -5.21, 37.19], [-4.75, -6.77, 36.59], [-5.94, -4.26, 36.29], [-8.46, -5.66, 35.89], [-2.52, -7.16, 35.32], [-5.05, -6.82, 34.05], [-5.76, -4.43, 33.57], [-8.19, -5.71, 33.03], [-2.83, -7.11, 32.72], [-3.43, -4.74, 32.85], [-11.12, -9.37, 52.83], [-5.18, -10.94, 52.35], [-6.27, -8.48, 51.97], [-8.8, -9.86, 51.74], [-10.89, -11.42, 51.12], [-5.4, -10.87, 49.8], [-6.12, -8.56, 49.19], [-8.65, -9.93, 48.89], [-11.16, -11.3, 48.57], [-3.89, -8.97, 47.98], [-6.39, -8.46, 46.66], [-8.44, -10.02, 46.06], [-10.96, -11.41, 45.74], [-4.17, -8.91, 45.42], [-6.21, -10.47, 44.82], [-8.71, -9.96, 43.5], [-10.76, -11.52, 42.9], [-3.97, -9.03, 42.58], [-6.49, -10.41, 42.25], [-7.2, -8.09, 41.66], [-11.03, -11.46, 40.34], [-3.77, -9.14, 39.74], [-6.29, -10.53, 39.42], [-7.48, -8.04, 39.09], [-9.52, -9.59, 38.5], [-4.03, -9.09, 37.18], [-6.08, -10.62, 36.59], [-7.27, -8.14, 36.24], [-9.8, -9.49, 35.87], [-11.82, -11.09, 35.31], [-6.32, -10.51, 34.04], [-7.11, -8.23, 33.37], [-9.63, -9.62, 33.08], [-4.09, -10.96, 32.82], [-4.93, -8.75, 31.96]], "largest_force_eV_per_A": 0.065}, "notes_on_the_results": {"warnings": ["The joined cell has rearranged, moving an atom of Sb in Sb₂Se₃ by 1.4 Å, and another search could end elsewhere."]}, "run_times": ["structure search with the learned potential PET-MAD and D3 (185 atoms): 387 s on 16 vCPUs (AMD EPYC).", "r²SCAN+rVV10 potentials and edges of a bulk crystal in our DFT code (20 atoms): 27 s on 16 vCPUs (AMD EPYC).", "HSE06 band edges of a bulk crystal in our DFT code (20 atoms): 43 s on 16 vCPUs (AMD EPYC).", "r²SCAN+rVV10 potentials and edges of a bulk crystal in our DFT code (5 atoms): 5 s on 16 vCPUs (AMD EPYC).", "HSE06 band edges of a bulk crystal in our DFT code (5 atoms): 21 s on 16 vCPUs (Intel Xeon).", "r²SCAN+rVV10 relaxation of a slab in our DFT code, 4 runs (105 to 185 atoms): 612 to 6,309 s each on 16 vCPUs (AMD EPYC).", "r²SCAN+rVV10 single point of a slab in our DFT code, 2 runs (105 to 185 atoms): 359 to 5,355 s each on 16 vCPUs (AMD EPYC).", "r²SCAN+rVV10 relaxation of a slab in our DFT code (80 atoms): 114 s on 16 vCPUs (AMD EPYC).", "r²SCAN+rVV10 single point of a slab in our DFT code (80 atoms): 66 s on 16 vCPUs (AMD EPYC)."]}